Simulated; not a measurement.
{"material": "Pm-3m LuPd(111) on P2₁/c CaTiSiO₅(100)", "family": "metals on semiconductors and insulators", "design": {"substrate": "CaTiSiO5", "film": "LuPd", "fit": 1}, "method": "One abrupt interface between two stoichiometric slabs in vacuum, at 0 K, with the film strained to the substrate. Indices are on the axes of each space group's standard setting. Each crystal was relaxed beforehand in r²SCAN+rVV10 in VASP. The learned potential PET-MAD ranked its faces and endings, and with D3 chose the arrangement, and but for magnetic metals and some other magnets set the film's thinning and inner displacements and each slab's far face, which DFT holds as they are. r²SCAN+rVV10 in our DFT code (PAW, 480 eV, dipole correction) relaxed up to 6 Å on each side of the interface, and the same atoms of each slab alone, for up to three pairs of endings. The values are those of the pair with the highest work of separation less the cost of its two cuts, which is the potential's less what the bare slabs gain in DFT. Band edges are those of the unstrained bulk crystals in HSE06, plus any spin–orbit shift from r²SCAN in VASP, lined up by the atoms' potentials in each slab's middle, and followed to the interface along any field there.", "check_against_measurements": {"summary": "The barriers were compared with published measurements on 249 pairs, whatever face was measured and with a pair's two barriers related by its measured gap, and were 0.45 eV off for electrons and 0.53 for holes (root mean square), with the largest misses on wide gaps. Their differences between two substrates under one metal beat predicting none, though for electrons only narrowly without the gaps of over 5 eV, but those between two metals on one substrate didn't: they were 0.44 eV off against 0.38, though 70% of those measured at 0.2 eV or more had the right sign. The works were compared with those of 62 pairs, mostly from liquid drops on ceramics or glass and then raised by 28% (the median by which the solid metals' calculated surface energies exceed their liquids' measured surface tensions), and were 0.76 J/m² too high on average, most of all on nitrides, SiC and diamond, and their differences were worse than predicting none (1.04 against 0.54 J/m²). The dipole is unchecked. Where two metals' barriers were calculated to differ by 0.65 eV or more, the measured difference was typically a third of that, so a ranking of metals is the calculation's, and may not hold in real contacts. The 25 electron barriers that were calculated at 0.6 eV or less, with 1.5 eV or more for holes, were 0.5 eV too low on average. About a fifth of the library was added after this comparison: most of its magnets, ordered alloys and semimetals, every crystal of over 24 atoms, and those with Pr, Nd or a noble gas. Eleven electron barriers with those metals, seven of them Cr's, were then 0.77 eV off, or 0.43 without Cr on BN, which was 2.2 eV too low. Three more were stopped unfinished.", "properties": {"electron barrier": {"bar": "missed, with an error in a change of substrate of 0.63 eV, against a bar of 0.40 and 1.31 for predicting no change", "least_change_taken_as_resolved": "0.65 eV"}, "hole barrier": {"bar": "missed, with an error in a change of substrate of 0.80 eV, against a bar of 0.40 and 1.71 for predicting no change", "least_change_taken_as_resolved": "0.8 eV"}}, "failed": {"a barrier's change between two metals on one substrate": "an error of 0.44 eV, against a bar of 0.40 and 0.38 for predicting no change", "work of separation": "an error in a change of 1.04 J/m², against a bar of 0.45 and 0.54 for predicting no change"}}, "known_limit": "Against measurements of liquid metals on crystals with a gap, this method's works of separation did worse than predicting no change. They are those of ideal, clean faces, and can be many times the measured ones, above all on diamond, SiC and nitrides. Where our DFT code holds a lanthanide's 4f shell in the core, it uses pslibrary's PAW files with an added f projector. That projector was set by agreement with VASP, so a repeat in VASP isn't wholly independent.", "warnings": ["The 4f electrons of Lu are held in the core, as for a trivalent atom, by pslibrary's PAW files with an added f projector that was set by agreement with VASP.", "Only those faces of CaTiSiO₅ that have small cells were tried, so it may have one of lower energy.", "Nothing tests how far the two crystals would react in time, or whether this interface could be grown. Other faces, endings or oxygen contents can give very different values."], "caution": "Some of these results are doubtful; see the notes after them.", "substrate": {"formula": "CaTiSiO5", "space_group": "P2_1/c", "lattice_lengths_A": [6.542, 8.702, 7.012], "face": "(100)", "cells_in_the_ending": 1, "outer_planes_before_relaxing": "O₂, O₂ at 0.5 Å, Ca₂Ti₂Si₂O₂ at 1.1 Å, O₂ at 1.7 Å", "on_the_relaxed_bare_face": "each element's outermost atom lies at a depth of 0.0 Å for O, 0.7 Å for Ca, 1.0 Å for Si and 1.0 Å for Ti", "hse06_gap_eV": 4.74, "r2scan_rvv10_gap_without_spin_orbit_coupling_eV": 3.5, "spin_orbit_coupling_included": false, "bare_ionisation_energy_eV": 8.19, "bare_electron_affinity_eV": 3.45}, "film": {"formula": "LuPd", "space_group": "Pm-3m", "lattice_lengths_A": [3.395, 3.395, 3.395], "face": "(111)", "cells_in_the_ending": 1, "outer_planes_before_relaxing": "Lu, Pd at 1.0 Å, Lu at 2.0 Å, Pd at 2.9 Å", "on_the_relaxed_bare_face": "each element's outermost atom lies at a depth of 0.0 Å for Lu and 1.0 Å for Pd", "note": "The lattice lengths are the unstrained crystal's, and the bare levels the strained film's.", "bare_work_function_eV": 2.81}, "fit": "6 cells of LuPd(111) on 2 of CaTiSiO₅(100), with [1-21] along [010], in 122.0 Å² and 328 atoms; the film is strained by +4.6% and −2.6% in the plane and −0.6% along its normal", "values": {"electron_barrier_eV": 0.34, "hole_barrier_eV": 4.4, "work_of_separation_J_per_m2": 1.6, "shortest_distance_across_A": 2.1, "interface_dipole_eV": -0.97}, "standard_errors": {"electron_barrier_eV": 0.2, "hole_barrier_eV": 0.2, "interface_dipole_eV": 0.2, "shortest_distance_across_A": 0.01}, "definitions": {"electron_barrier_eV": "The substrate's conduction edge less the Fermi level.", "hole_barrier_eV": "The Fermi level less the substrate's valence edge.", "work_of_separation_J_per_m2": "The energy to part the interface into two relaxed slabs, with the film still strained.", "shortest_distance_across_A": "The shortest distance between an atom of the substrate and one of the film.", "interface_dipole_eV": "How far joining raises the film's levels against the substrate's, from where a common vacuum level puts them.", "standard_errors": "Rough allowances for tied endings, a field in a slab, charge in r²SCAN's bands or a semimetal's gap on the k-mesh. They aren't statistical, and leave out the method's own error."}, "search": ["the learned potential PET-MAD, with D3's dispersion, relaxed 32 placings of 4 pairs of endings, and has a work of separation of 1.54 J/m² for this one", "CaTiSiO₅ ends, before relaxing and in one cell of its face, in O₂, O₂ at 0.5 Å, Ca₂Ti₂Si₂O₂ at 1.1 Å, O₂ at 1.7 Å", "LuPd ends, before relaxing and in one cell of its face, in Lu, Pd at 1.0 Å, Lu at 2.0 Å, Pd at 2.9 Å"], "other_endings": ["in the same DFT with CaTiSiO₅ ending in another arrangement of the same planes, which ranks 0.00 J/m² behind: electron barrier 0.35 eV, hole barrier 4.39 eV, dipole −0.98 eV and work of separation 1.60 J/m², with a bare ionisation energy of 8.18 eV for CaTiSiO₅ and Lu–O nearest across (its joined cell's furthest atom, of Lu, moved 1.19 Å; less sure, for charge in r²SCAN's own bands)", "in the same DFT with CaTiSiO₅ ending in another arrangement of the same planes and LuPd ending in Pd, Lu at 1.0 Å, Pd at 2.0 Å, Lu at 2.9 Å, which ranks 0.34 J/m² behind: electron barrier 0.40 eV, hole barrier 4.33 eV, dipole +0.09 eV and work of separation 1.26 J/m², with a bare ionisation energy of 8.18 eV for CaTiSiO₅, a bare work function of 3.93 eV for LuPd and Lu–O nearest across (its joined cell's furthest atom, of O, moved 0.84 Å; less sure, for charge in r²SCAN's own bands)", "another pair of endings ties with the first, in this ranking or in the potential's alone, so its values could have come first"], "bonding": "shortest distance across 2.10 Å (Lu–O, the film's atom first); contacts within 1.17 times their covalent radii and 0.7 Å of both atoms' shortest: Lu–O 9.0 per nm² at 2.10–2.53 Å, Lu–Ti 0.8 per nm² at 2.82 Å", "structure": {"cell_A": [[0.0, 8.702, 0.0], [-14.024, 0.0, 0.0], [0.0, 0.0, 50.4]], "symbols": "O O O O Si Si Ti Ti Ca Ca O O O O O O O O O O O O Ca Ca Ti Ti Si Si O O O O O O O O Si Si Ti Ti Ca Ca O O O O O O O O O O O O Ca Ca Ti Ti Si Si O O O O O O O O Si Si Ti Ti Ca Ca O O O O O O O O O O O O Ca Ca Ti Ti Si Si O O O O O O O O Si Si Ti Ti Ca Ca O O O O O O O O O O O O Ca Ca Ti Ti Si Si O O O O O O O O Si Si Ti Ti Ca Ca O O O O O O O O O O O O Ca Ca Ti Ti Si Si O O O O O O O O Si Si Ti Ti Ca Ca O O O O O O O O O O O O Ca Ca Ti Ti Si Si O O O O O O O O Si Si Ti Ti Ca Ca O O O O O O O O O O O O Ca Ca Ti Ti Si Si O O O O O O O O Si Si Ti Ti Ca Ca O O O O O O O O O O O O Ca Ca Ti Ti Si Si O O O O Pd Lu Pd Lu Pd Lu Pd Lu Pd Lu Pd Lu Pd Lu Pd Lu Pd Lu Pd Lu Pd Lu Pd Lu Pd Lu Pd Lu Pd Lu Pd Lu Pd Lu Pd Lu Pd Lu Pd Lu Pd Lu Pd Lu Pd Lu Pd Lu Pd Lu Pd Lu Pd Lu Pd Lu Pd Lu Pd Lu Pd Lu Pd Lu Pd Lu Pd Lu Pd Lu Pd Lu", "substrate_atoms": 256, "positions_from_the_learned_potential_A": [[-1.11, 5.91, 7.67], [-4.61, 7.14, 7.67], [-2.44, 0.25, 8.11], [-5.95, 4.1, 8.11], [-0.28, 4.93, 8.62], [-3.78, 8.12, 8.62], [-5.5, 2.36, 8.72], [-1.99, 1.99, 8.72], [-3.51, 5.18, 8.38], [-0.0, 7.87, 8.38], [-0.14, 1.62, 8.21], [-3.65, 2.73, 8.21], [-4.87, 0.52, 9.22], [-1.36, 3.83, 9.22], [-6.65, 5.93, 9.78], [-3.14, 7.13, 9.78], [-5.69, 2.75, 10.52], [-2.18, 1.6, 10.52], [-0.33, 8.39, 10.94], [-3.83, 4.66, 10.94], [-5.06, 7.14, 11.65], [-1.56, 5.91, 11.65], [-1.53, 3.68, 11.62], [-5.03, 0.67, 11.62], [-6.79, 6.54, 11.57], [-3.29, 6.51, 11.57], [-5.03, 3.8, 11.63], [-1.52, 0.56, 11.63], [-2.74, 8.37, 12.23], [-6.25, 4.68, 12.23], [-4.41, 2.75, 12.71], [-0.9, 1.6, 12.71], [-3.52, 5.95, 13.49], [-0.02, 7.1, 13.49], [-5.18, 0.33, 13.98], [-1.67, 4.02, 13.98], [-2.87, 4.95, 14.6], [-6.38, 8.11, 14.6], [-1.12, 2.17, 14.6], [-4.63, 2.18, 14.6], [-6.39, 5.05, 14.6], [-2.89, 8.0, 14.6], [-2.87, 1.56, 14.6], [-6.38, 2.79, 14.6], [-0.56, 0.33, 15.22], [-4.07, 4.02, 15.22], [-2.21, 5.95, 15.7], [-5.72, 7.1, 15.7], [-1.33, 2.75, 16.49], [-4.84, 1.6, 16.49], [-2.98, 8.37, 16.98], [-6.48, 4.68, 16.98], [-0.67, 7.15, 17.59], [-4.17, 5.91, 17.59], [-4.16, 3.65, 17.59], [-0.66, 0.7, 17.59], [-2.42, 6.53, 17.59], [-5.92, 6.52, 17.59], [-0.67, 3.76, 17.6], [-4.18, 0.59, 17.6], [-5.38, 8.37, 18.22], [-1.87, 4.68, 18.22], [-0.02, 2.75, 18.71], [-3.52, 1.6, 18.71], [-6.14, 5.95, 19.48], [-2.64, 7.1, 19.48], [-0.79, 0.33, 19.97], [-4.29, 4.02, 19.97], [-5.49, 4.95, 20.59], [-1.98, 8.11, 20.59], [-3.75, 2.17, 20.59], [-0.24, 2.18, 20.59], [-2.0, 5.05, 20.6], [-5.51, 8.0, 20.6], [-5.49, 1.56, 20.6], [-1.99, 2.79, 20.6], [-3.18, 0.33, 21.21], [-6.69, 4.02, 21.21], [-4.83, 5.95, 21.7], [-1.32, 7.1, 21.7], [-3.95, 2.75, 22.49], [-0.45, 1.6, 22.49], [-5.6, 8.37, 22.97], [-2.09, 4.68, 22.97], [-3.29, 7.15, 23.58], [-6.79, 5.91, 23.58], [-6.78, 3.65, 23.59], [-3.28, 0.7, 23.59], [-5.04, 6.53, 23.59], [-1.53, 6.52, 23.59], [-3.29, 3.76, 23.59], [-6.8, 0.59, 23.59], [-0.98, 8.37, 24.21], [-4.49, 4.68, 24.21], [-2.64, 2.75, 24.7], [-6.14, 1.6, 24.7], [-1.75, 6.0, 25.53], [-5.28, 7.13, 25.57], [-3.42, 0.35, 26.08], [-6.92, 3.97, 25.94], [-1.1, 4.99, 26.63], [-4.62, 8.12, 26.68], [-6.35, 2.17, 26.58], [-2.83, 2.21, 26.57], [-4.58, 5.08, 26.61], [-1.14, 8.04, 26.57], [-1.1, 1.58, 26.5], [-4.61, 2.8, 26.7], [-5.82, 0.34, 27.33], [-2.31, 4.08, 27.24], [-0.55, 6.03, 27.79], [-4.01, 7.12, 27.83], [-6.62, 2.83, 28.59], [-2.8, 1.73, 28.48], [-1.14, 8.39, 29.2], [-4.66, 4.8, 29.08], [-6.07, 7.11, 30.26], [-2.42, 6.12, 30.32], [-2.52, 3.76, 29.6], [-6.21, 0.73, 29.75], [-0.55, 6.46, 29.67], [-4.19, 6.74, 29.77], [-5.78, 3.75, 29.66], [-2.37, 0.67, 29.63], [-3.76, 8.64, 30.12], [-0.29, 4.52, 30.04], [-4.98, 2.66, 30.58], [-1.98, 1.63, 30.92], [-8.12, 5.91, 7.67], [-11.62, 7.14, 7.67], [-9.45, 0.25, 8.11], [-12.96, 4.1, 8.11], [-7.29, 4.93, 8.62], [-10.8, 8.12, 8.62], [-12.51, 2.36, 8.72], [-9.0, 1.99, 8.72], [-10.52, 5.18, 8.38], [-7.02, 7.87, 8.38], [-7.15, 1.62, 8.21], [-10.66, 2.73, 8.21], [-11.88, 0.52, 9.22], [-8.37, 3.83, 9.22], [-13.66, 5.93, 9.78], [-10.15, 7.13, 9.78], [-12.7, 2.75, 10.52], [-9.2, 1.6, 10.52], [-7.34, 8.39, 10.94], [-10.84, 4.66, 10.94], [-12.08, 7.14, 11.65], [-8.57, 5.91, 11.65], [-8.54, 3.68, 11.62], [-12.04, 0.67, 11.62], [-13.8, 6.54, 11.57], [-10.3, 6.51, 11.57], [-12.04, 3.8, 11.63], [-8.53, 0.56, 11.63], [-9.75, 8.37, 12.23], [-13.26, 4.68, 12.23], [-11.42, 2.75, 12.71], [-7.91, 1.6, 12.71], [-10.54, 5.95, 13.49], [-7.03, 7.1, 13.49], [-12.19, 0.33, 13.98], [-8.68, 4.02, 13.98], [-9.88, 4.95, 14.6], [-13.39, 8.11, 14.6], [-8.14, 2.17, 14.6], [-11.64, 2.18, 14.6], [-13.4, 5.05, 14.6], [-9.9, 8.0, 14.6], [-9.88, 1.56, 14.6], [-13.39, 2.79, 14.6], [-7.58, 0.33, 15.22], [-11.08, 4.02, 15.22], [-9.22, 5.95, 15.7], [-12.73, 7.1, 15.7], [-8.34, 2.75, 16.49], [-11.85, 1.6, 16.49], [-9.99, 8.37, 16.98], [-13.5, 4.68, 16.98], [-7.68, 7.15, 17.59], [-11.19, 5.91, 17.59], [-11.17, 3.65, 17.59], [-7.67, 0.7, 17.59], [-9.43, 6.53, 17.59], [-12.93, 6.52, 17.59], [-7.68, 3.76, 17.6], [-11.19, 0.59, 17.6], [-12.39, 8.37, 18.22], [-8.88, 4.68, 18.22], [-7.03, 2.75, 18.71], [-10.54, 1.6, 18.71], [-13.16, 5.95, 19.48], [-9.65, 7.1, 19.48], [-7.8, 0.33, 19.97], [-11.3, 4.02, 19.97], [-12.5, 4.95, 20.59], [-9.0, 8.11, 20.59], [-10.76, 2.17, 20.59], [-7.25, 2.18, 20.59], [-9.01, 5.05, 20.6], [-12.52, 8.0, 20.6], [-12.51, 1.56, 20.6], [-9.0, 2.79, 20.6], [-10.2, 0.33, 21.21], [-13.7, 4.02, 21.21], [-11.84, 5.95, 21.7], [-8.34, 7.1, 21.7], [-10.96, 2.75, 22.49], [-7.46, 1.6, 22.49], [-12.61, 8.37, 22.97], [-9.1, 4.68, 22.97], [-10.3, 7.15, 23.58], [-13.81, 5.91, 23.58], [-13.79, 3.65, 23.59], [-10.29, 0.7, 23.59], [-12.05, 6.53, 23.59], [-8.54, 6.52, 23.59], [-10.3, 3.76, 23.59], [-13.81, 0.59, 23.59], [-8.0, 8.37, 24.21], [-11.5, 4.68, 24.21], [-9.65, 2.75, 24.7], [-13.16, 1.6, 24.7], [-8.78, 5.96, 25.54], [-12.26, 7.02, 25.5], [-10.41, 0.29, 25.98], [-13.89, 4.08, 26.06], [-8.11, 4.89, 26.55], [-11.64, 8.07, 26.55], [-13.39, 2.18, 26.54], [-9.89, 2.12, 26.54], [-11.56, 5.01, 26.51], [-7.98, 8.0, 26.5], [-8.11, 1.56, 26.71], [-11.6, 2.77, 26.59], [-12.87, 0.29, 27.11], [-9.31, 4.01, 27.24], [-7.34, 5.84, 27.67], [-11.1, 7.14, 27.77], [-13.56, 2.58, 28.42], [-10.18, 1.5, 28.52], [-8.28, 8.21, 28.9], [-11.74, 4.38, 29.24], [-12.85, 6.95, 30.13], [-9.33, 5.75, 29.81], [-9.07, 3.5, 29.5], [-12.67, 0.53, 29.36], [-7.66, 6.4, 29.42], [-11.12, 6.16, 29.46], [-13.09, 3.53, 29.64], [-9.45, 0.46, 29.54], [-10.62, 8.3, 30.28], [-6.96, 4.66, 30.39], [-12.84, 2.4, 30.79], [-8.61, 1.46, 30.55], [-4.4, 4.87, 42.73], [-6.73, 3.33, 42.2], [-4.4, 1.87, 41.1], [-4.4, 4.76, 40.11], [-6.74, 3.29, 39.28], [-4.4, 1.86, 38.22], [-4.42, 4.8, 37.23], [-6.78, 3.31, 36.31], [-4.39, 1.84, 35.23], [-4.45, 4.66, 34.43], [-6.8, 3.2, 33.57], [-3.92, 1.75, 32.21], [-9.07, 4.87, 42.73], [-11.41, 3.33, 42.2], [-9.07, 1.87, 41.1], [-9.07, 4.76, 40.11], [-11.41, 3.29, 39.28], [-9.07, 1.86, 38.22], [-9.07, 4.86, 37.11], [-11.39, 3.39, 36.29], [-9.05, 1.83, 35.4], [-9.14, 4.81, 34.18], [-11.36, 3.19, 33.5], [-9.07, 1.61, 32.62], [-6.73, 0.52, 42.73], [-9.07, 7.68, 42.2], [-6.74, 6.23, 41.1], [-6.74, 0.41, 40.11], [-9.07, 7.64, 39.28], [-6.73, 6.21, 38.22], [-6.73, 0.46, 37.16], [-9.06, 7.67, 36.26], [-6.75, 6.17, 35.22], [-6.6, 0.36, 34.28], [-8.93, 7.58, 33.46], [-6.42, 6.04, 32.21], [-13.75, 4.87, 42.73], [-2.06, 3.33, 42.2], [-13.75, 1.87, 41.1], [-13.75, 4.76, 40.11], [-2.06, 3.29, 39.28], [-13.74, 1.86, 38.22], [-13.73, 4.81, 37.11], [-2.05, 3.34, 36.39], [-13.8, 2.1, 35.21], [-13.64, 4.89, 34.21], [-2.08, 3.44, 33.62], [-0.18, 1.84, 32.3], [-11.41, 0.52, 42.73], [-13.75, 7.68, 42.2], [-11.41, 6.23, 41.1], [-11.41, 0.41, 40.11], [-13.75, 7.64, 39.28], [-11.41, 6.21, 38.22], [-11.38, 0.43, 37.27], [-13.71, 7.62, 36.34], [-11.4, 6.33, 35.15], [-11.57, 0.53, 34.5], [-13.93, 7.74, 33.39], [-11.47, 7.21, 32.06], [-2.06, 0.52, 42.73], [-4.4, 7.68, 42.2], [-2.06, 6.23, 41.1], [-2.06, 0.41, 40.11], [-4.4, 7.64, 39.28], [-2.06, 6.21, 38.22], [-2.07, 0.34, 37.32], [-4.43, 7.62, 36.35], [-2.03, 6.16, 35.34], [-2.04, 0.36, 34.61], [-4.36, 7.66, 33.52], [-2.32, 6.19, 32.48]], "relaxed_positions_A": [[-1.11, 5.91, 7.67], [-4.61, 7.14, 7.67], [-2.44, 0.25, 8.11], [-5.95, 4.1, 8.11], [-0.28, 4.93, 8.62], [-3.78, 8.12, 8.62], [-5.5, 2.36, 8.72], [-1.99, 1.99, 8.72], [-3.51, 5.18, 8.38], [-0.0, 7.87, 8.38], [-0.14, 1.62, 8.21], [-3.65, 2.73, 8.21], [-4.87, 0.52, 9.22], [-1.36, 3.83, 9.22], [-6.65, 5.93, 9.78], [-3.14, 7.13, 9.78], [-5.69, 2.75, 10.52], [-2.18, 1.6, 10.52], [-0.33, 8.39, 10.94], [-3.83, 4.66, 10.94], [-5.06, 7.14, 11.65], [-1.56, 5.91, 11.65], [-1.53, 3.68, 11.62], [-5.03, 0.67, 11.62], [-6.79, 6.54, 11.57], [-3.29, 6.51, 11.57], [-5.03, 3.8, 11.63], [-1.52, 0.56, 11.63], [-2.74, 8.37, 12.23], [-6.25, 4.68, 12.23], [-4.41, 2.75, 12.71], [-0.9, 1.6, 12.71], [-3.52, 5.95, 13.49], [-0.02, 7.1, 13.49], [-5.18, 0.33, 13.98], [-1.67, 4.02, 13.98], [-2.87, 4.95, 14.6], [-6.38, 8.11, 14.6], [-1.12, 2.17, 14.6], [-4.63, 2.18, 14.6], [-6.39, 5.05, 14.6], [-2.89, 8.0, 14.6], [-2.87, 1.56, 14.6], [-6.38, 2.79, 14.6], [-0.56, 0.33, 15.22], [-4.07, 4.02, 15.22], [-2.21, 5.95, 15.7], [-5.72, 7.1, 15.7], [-1.33, 2.75, 16.49], [-4.84, 1.6, 16.49], [-2.98, 8.37, 16.98], [-6.48, 4.68, 16.98], [-0.67, 7.15, 17.59], [-4.17, 5.91, 17.59], [-4.16, 3.65, 17.59], [-0.66, 0.7, 17.59], [-2.42, 6.53, 17.59], [-5.92, 6.52, 17.59], [-0.67, 3.76, 17.6], [-4.18, 0.59, 17.6], [-5.38, 8.37, 18.22], [-1.87, 4.68, 18.22], [-0.02, 2.75, 18.71], [-3.52, 1.6, 18.71], [-6.14, 5.95, 19.48], [-2.64, 7.1, 19.48], [-0.79, 0.33, 19.97], [-4.29, 4.02, 19.97], [-5.49, 4.95, 20.59], [-1.98, 8.11, 20.59], [-3.75, 2.17, 20.59], [-0.24, 2.18, 20.59], [-2.0, 5.05, 20.6], [-5.51, 8.0, 20.6], [-5.49, 1.56, 20.6], [-1.99, 2.79, 20.6], [-3.18, 0.33, 21.21], [-6.69, 4.02, 21.21], [-4.83, 5.95, 21.7], [-1.32, 7.1, 21.7], [-3.95, 2.75, 22.49], [-0.45, 1.6, 22.49], [-5.6, 8.37, 22.97], [-2.09, 4.68, 22.97], [-3.29, 7.15, 23.58], [-6.79, 5.91, 23.58], [-6.78, 3.65, 23.59], [-3.28, 0.7, 23.59], [-5.04, 6.53, 23.59], [-1.53, 6.52, 23.59], [-3.29, 3.76, 23.59], [-6.8, 0.59, 23.59], [-0.98, 8.37, 24.21], [-4.49, 4.68, 24.21], [-2.64, 2.75, 24.7], [-6.14, 1.6, 24.7], [-1.74, 6.0, 25.51], [-5.26, 7.11, 25.55], [-3.42, 0.34, 26.07], [-6.93, 3.99, 25.93], [-1.11, 5.0, 26.62], [-4.62, 8.12, 26.67], [-6.36, 2.19, 26.58], [-2.83, 2.21, 26.6], [-4.61, 5.07, 26.65], [-1.15, 8.04, 26.59], [-1.11, 1.57, 26.49], [-4.61, 2.81, 26.69], [-5.83, 0.33, 27.3], [-2.31, 4.09, 27.24], [-0.56, 6.04, 27.78], [-4.04, 7.12, 27.84], [-6.6, 2.87, 28.59], [-2.81, 1.74, 28.5], [-1.13, 8.4, 29.18], [-4.62, 4.79, 29.1], [-6.05, 7.15, 30.22], [-2.42, 6.14, 30.34], [-2.5, 3.78, 29.61], [-6.2, 0.73, 29.62], [-0.52, 6.5, 29.68], [-4.17, 6.75, 29.8], [-5.75, 3.76, 29.69], [-2.35, 0.69, 29.64], [-3.73, 8.68, 30.19], [-0.3, 4.56, 30.05], [-4.98, 2.63, 30.6], [-1.93, 1.66, 30.92], [-8.12, 5.91, 7.67], [-11.62, 7.14, 7.67], [-9.45, 0.25, 8.11], [-12.96, 4.1, 8.11], [-7.29, 4.93, 8.62], [-10.8, 8.12, 8.62], [-12.51, 2.36, 8.72], [-9.0, 1.99, 8.72], [-10.52, 5.18, 8.38], [-7.02, 7.87, 8.38], [-7.15, 1.62, 8.21], [-10.66, 2.73, 8.21], [-11.88, 0.52, 9.22], [-8.37, 3.83, 9.22], [-13.66, 5.93, 9.78], [-10.15, 7.13, 9.78], [-12.7, 2.75, 10.52], [-9.2, 1.6, 10.52], [-7.34, 8.39, 10.94], [-10.84, 4.66, 10.94], [-12.08, 7.14, 11.65], [-8.57, 5.91, 11.65], [-8.54, 3.68, 11.62], [-12.04, 0.67, 11.62], [-13.8, 6.54, 11.57], [-10.3, 6.51, 11.57], [-12.04, 3.8, 11.63], [-8.53, 0.56, 11.63], [-9.75, 8.37, 12.23], [-13.26, 4.68, 12.23], [-11.42, 2.75, 12.71], [-7.91, 1.6, 12.71], [-10.54, 5.95, 13.49], [-7.03, 7.1, 13.49], [-12.19, 0.33, 13.98], [-8.68, 4.02, 13.98], [-9.88, 4.95, 14.6], [-13.39, 8.11, 14.6], [-8.14, 2.17, 14.6], [-11.64, 2.18, 14.6], [-13.4, 5.05, 14.6], [-9.9, 8.0, 14.6], [-9.88, 1.56, 14.6], [-13.39, 2.79, 14.6], [-7.58, 0.33, 15.22], [-11.08, 4.02, 15.22], [-9.22, 5.95, 15.7], [-12.73, 7.1, 15.7], [-8.34, 2.75, 16.49], [-11.85, 1.6, 16.49], [-9.99, 8.37, 16.98], [-13.5, 4.68, 16.98], [-7.68, 7.15, 17.59], [-11.19, 5.91, 17.59], [-11.17, 3.65, 17.59], [-7.67, 0.7, 17.59], [-9.43, 6.53, 17.59], [-12.93, 6.52, 17.59], [-7.68, 3.76, 17.6], [-11.19, 0.59, 17.6], [-12.39, 8.37, 18.22], [-8.88, 4.68, 18.22], [-7.03, 2.75, 18.71], [-10.54, 1.6, 18.71], [-13.16, 5.95, 19.48], [-9.65, 7.1, 19.48], [-7.8, 0.33, 19.97], [-11.3, 4.02, 19.97], [-12.5, 4.95, 20.59], [-9.0, 8.11, 20.59], [-10.76, 2.17, 20.59], [-7.25, 2.18, 20.59], [-9.01, 5.05, 20.6], [-12.52, 8.0, 20.6], [-12.51, 1.56, 20.6], [-9.0, 2.79, 20.6], [-10.2, 0.33, 21.21], [-13.7, 4.02, 21.21], [-11.84, 5.95, 21.7], [-8.34, 7.1, 21.7], [-10.96, 2.75, 22.49], [-7.46, 1.6, 22.49], [-12.61, 8.37, 22.97], [-9.1, 4.68, 22.97], [-10.3, 7.15, 23.58], [-13.81, 5.91, 23.58], [-13.79, 3.65, 23.59], [-10.29, 0.7, 23.59], [-12.05, 6.53, 23.59], [-8.54, 6.52, 23.59], [-10.3, 3.76, 23.59], [-13.81, 0.59, 23.59], [-8.0, 8.37, 24.21], [-11.5, 4.68, 24.21], [-9.65, 2.75, 24.7], [-13.16, 1.6, 24.7], [-8.76, 5.98, 25.52], [-12.26, 7.03, 25.48], [-10.42, 0.29, 25.96], [-13.91, 4.08, 26.04], [-8.11, 4.91, 26.55], [-11.64, 8.07, 26.54], [-13.4, 2.18, 26.56], [-9.9, 2.13, 26.57], [-11.6, 5.0, 26.53], [-8.02, 8.01, 26.52], [-8.12, 1.56, 26.73], [-11.62, 2.78, 26.59], [-12.86, 0.28, 27.12], [-9.31, 4.03, 27.21], [-7.35, 5.84, 27.69], [-11.08, 7.1, 27.73], [-13.6, 2.59, 28.43], [-10.2, 1.51, 28.53], [-8.31, 8.23, 28.91], [-11.79, 4.42, 29.17], [-12.82, 6.99, 30.11], [-9.35, 5.73, 29.85], [-8.93, 3.5, 29.43], [-12.64, 0.57, 29.36], [-7.68, 6.44, 29.48], [-11.1, 6.16, 29.45], [-13.11, 3.56, 29.65], [-9.47, 0.48, 29.56], [-10.63, 8.3, 30.29], [-6.92, 4.67, 30.42], [-12.84, 2.44, 30.8], [-8.63, 1.48, 30.56], [-4.41, 4.84, 42.74], [-6.75, 3.3, 42.2], [-4.41, 1.85, 41.1], [-4.41, 4.74, 40.11], [-6.75, 3.27, 39.28], [-4.41, 1.84, 38.22], [-4.43, 4.73, 37.2], [-6.79, 3.3, 36.28], [-4.39, 1.87, 35.21], [-4.43, 4.66, 34.35], [-6.81, 3.22, 33.6], [-3.91, 1.61, 32.12], [-9.08, 4.84, 42.74], [-11.42, 3.3, 42.2], [-9.08, 1.85, 41.1], [-9.08, 4.74, 40.11], [-11.42, 3.27, 39.28], [-9.08, 1.84, 38.22], [-9.07, 4.84, 37.1], [-11.39, 3.36, 36.3], [-9.05, 1.76, 35.41], [-9.16, 4.82, 34.19], [-11.37, 3.11, 33.58], [-9.02, 1.63, 32.61], [-6.74, 0.49, 42.74], [-9.08, 7.65, 42.2], [-6.75, 6.2, 41.1], [-6.75, 0.39, 40.11], [-9.08, 7.62, 39.28], [-6.74, 6.19, 38.22], [-6.73, 0.43, 37.21], [-9.07, 7.63, 36.28], [-6.76, 6.13, 35.19], [-6.6, 0.33, 34.35], [-8.99, 7.64, 33.51], [-6.49, 6.1, 32.19], [-13.76, 4.84, 42.74], [-2.07, 3.3, 42.2], [-13.76, 1.85, 41.1], [-13.76, 4.74, 40.11], [-2.07, 3.27, 39.28], [-13.76, 1.84, 38.22], [-13.74, 4.76, 37.13], [-2.05, 3.32, 36.34], [-13.79, 2.04, 35.21], [-13.65, 4.86, 34.24], [-2.09, 3.37, 33.64], [-0.17, 1.83, 32.29], [-11.42, 0.49, 42.74], [-13.76, 7.65, 42.2], [-11.42, 6.2, 41.1], [-11.42, 0.39, 40.11], [-13.76, 7.62, 39.28], [-11.42, 6.19, 38.22], [-11.41, 0.41, 37.3], [-13.73, 7.59, 36.34], [-11.4, 6.29, 35.15], [-11.54, 0.49, 34.54], [-13.9, 7.77, 33.45], [-11.51, 7.24, 32.02], [-2.07, 0.49, 42.74], [-4.41, 7.65, 42.2], [-2.07, 6.2, 41.1], [-2.07, 0.39, 40.11], [-4.41, 7.62, 39.28], [-2.07, 6.19, 38.22], [-2.08, 0.31, 37.34], [-4.44, 7.56, 36.34], [-2.04, 6.13, 35.34], [-2.08, 0.35, 34.62], [-4.36, 7.57, 33.54], [-2.2, 6.25, 32.47]], "largest_force_eV_per_A": 0.041}, "notes_on_the_results": {"warnings": ["The Fermi level has reached r²SCAN's own conduction band, whose carriers hold it back, so the barriers are less sure. The edges are read just behind the relaxed atoms."]}, "run_times": ["structure search with the learned potential PET-MAD and D3 (328 atoms): 1,677 s on 16 vCPUs (AMD EPYC).", "r²SCAN+rVV10 potentials and edges of a bulk crystal in our DFT code (32 atoms): 12 s on 16 vCPUs (AMD EPYC).", "HSE06 band edges of a bulk crystal in our DFT code (32 atoms): 13 s on 60 vCPUs (AMD EPYC).", "r²SCAN+rVV10 relaxation of a slab in our DFT code, 6 runs (328 atoms): 4,899 to 17,161 s each on 60 vCPUs (AMD EPYC, Intel Xeon).", "r²SCAN+rVV10 single point of a slab in our DFT code, 3 runs (328 atoms): 3,338 to 7,367 s each on 60 vCPUs (AMD EPYC, Intel Xeon).", "r²SCAN+rVV10 relaxation of a slab in our DFT code, 2 runs (256 atoms): 327 to 359 s each on 16 vCPUs (AMD EPYC).", "r²SCAN+rVV10 single point of a slab in our DFT code, 2 runs (256 atoms): 250 to 269 s each on 16 vCPUs (AMD EPYC).", "r²SCAN+rVV10 relaxation of a slab in our DFT code, 2 runs (72 atoms): 206 to 404 s each on 16 vCPUs (AMD EPYC).", "r²SCAN+rVV10 single point of a slab in our DFT code, 2 runs (72 atoms): 242 to 290 s each on 16 vCPUs (Intel Xeon).", "a step, with no result as it stopped with an error, 12 runs: 3 to 7 s each on 16 vCPUs (AMD EPYC, Intel Xeon)."]}